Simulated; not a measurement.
{"series": "Ordered monolayers: R = benzyl; bare monoclinic HfO₂(001); 3.79 molecules per nm²", "what_changes": "the head", "about": "These values are gathered from the members' own records, and the series may have further members that aren't given here. A pair of members is compared in the methods that have both. The methods disagree on it if two put it in opposite orders, each by more than any stated margin, and it's otherwise too close to tell if one is within that margin. Signs are counted likewise. A percentage is null where the mean size is within the margin. Agreement between methods doesn't show that they're right.", "quantities": [{"quantity": "the energy of the equation, per molecule, in eV", "methods_and_checks": ["Plane-wave PAW DFT in VASP 6.6.1, at 0 K with no vibrations. rev-vdW-DF2 relaxed the structures, and r²SCAN+rVV10, optB88-vdW and BEEF-vdW are single points on those. These calculations missed our marks against measured monolayers, as their changes of work function are off by 69 to 87%, mostly too negative, and their energies are unchecked. A second, harder search of 55 random layers found a packing over 0.1 eV lower for 3 of them, by up to 0.3 eV (16%). It moved their changes of work function, which depend strongly on the packing, by about 0.14 eV (12%) on average, and by up to 1.6 eV."], "members": [{"member": "R–COOH → RCOO* + H*", "note": "One of the face's O has moved by 0.8 Å under the layer, and the values include that change of the face.", "rev-vdW-DF2": -2.72, "r²SCAN+rVV10": -3.04, "optB88-vdW": -3.03, "BEEF-vdW": -2.0}, {"member": "R–PO(OH)₂ → RPO₃H* + H*", "note": "One of the face's O has moved by 0.8 Å under the layer, and the values include that change of the face.", "rev-vdW-DF2": -3.65, "r²SCAN+rVV10": -4.02, "optB88-vdW": -3.97, "BEEF-vdW": -2.79}, {"member": "R–SH → RS* + H*", "rev-vdW-DF2": -1.77, "r²SCAN+rVV10": -2.04, "optB88-vdW": -1.97, "BEEF-vdW": -1.12}], "agreement": {"margin": 0.1, "all methods": {"on_each_member's_sign": {"agree": 3, "disagree": 0}, "on_each_pair's_order": {"agree": 3, "disagree": 0}}, "r²SCAN+rVV10 against rev-vdW-DF2": {"on_each_member's_sign": {"agree": 3, "disagree": 0}, "on_each_pair's_order": {"agree": 3, "disagree": 0}, "mean_difference": -0.32, "mean_absolute_difference_as_percent_of_the_mean_size": 11.8, "mean_absolute_difference_in_changes_between_members_as_percent_of_their_mean_size": 5.3}, "optB88-vdW against rev-vdW-DF2": {"on_each_member's_sign": {"agree": 3, "disagree": 0}, "on_each_pair's_order": {"agree": 3, "disagree": 0}, "mean_difference": -0.277, "mean_absolute_difference_as_percent_of_the_mean_size": 10.2, "mean_absolute_difference_in_changes_between_members_as_percent_of_their_mean_size": 6.4}, "BEEF-vdW against rev-vdW-DF2": {"on_each_member's_sign": {"agree": 3, "disagree": 0}, "on_each_pair's_order": {"agree": 3, "disagree": 0}, "mean_difference": 0.743, "mean_absolute_difference_as_percent_of_the_mean_size": 27.4, "mean_absolute_difference_in_changes_between_members_as_percent_of_their_mean_size": 11.2}}}, {"quantity": "the change of work function, in eV", "methods_and_checks": ["Plane-wave PAW DFT in VASP 6.6.1, at 0 K with no vibrations. rev-vdW-DF2 relaxed the structures, and r²SCAN+rVV10, optB88-vdW and BEEF-vdW are single points on those. These calculations missed our marks against measured monolayers, as their changes of work function are off by 69 to 87%, mostly too negative, and their energies are unchecked. A second, harder search of 55 random layers found a packing over 0.1 eV lower for 3 of them, by up to 0.3 eV (16%). It moved their changes of work function, which depend strongly on the packing, by about 0.14 eV (12%) on average, and by up to 1.6 eV."], "members": [{"member": "R–COOH → RCOO* + H*", "note": "One of the face's O has moved by 0.8 Å under the layer, and the values include that change of the face.", "rev-vdW-DF2": -1.95, "r²SCAN+rVV10": -2.0, "optB88-vdW": -1.96, "BEEF-vdW": -1.91}, {"member": "R–PO(OH)₂ → RPO₃H* + H*", "note": "One of the face's O has moved by 0.8 Å under the layer, and the values include that change of the face.", "rev-vdW-DF2": -1.83, "r²SCAN+rVV10": -1.84, "optB88-vdW": -1.84, "BEEF-vdW": -1.79}, {"member": "R–SH → RS* + H*", "rev-vdW-DF2": -1.57, "r²SCAN+rVV10": -1.55, "optB88-vdW": -1.56, "BEEF-vdW": -1.5}], "agreement": {"margin": 0.3, "all methods": {"on_each_member's_sign": {"agree": 3, "disagree": 0}, "on_each_pair's_order": {"agree": 1, "disagree": 0, "too_close_to_tell": 2}}, "r²SCAN+rVV10 against rev-vdW-DF2": {"on_each_member's_sign": {"agree": 3, "disagree": 0}, "on_each_pair's_order": {"agree": 1, "disagree": 0, "too_close_to_tell": 2}, "mean_difference": -0.0133, "mean_absolute_difference_as_percent_of_the_mean_size": 1.5, "mean_absolute_difference_in_changes_between_members_as_percent_of_their_mean_size": null}, "optB88-vdW against rev-vdW-DF2": {"on_each_member's_sign": {"agree": 3, "disagree": 0}, "on_each_pair's_order": {"agree": 1, "disagree": 0, "too_close_to_tell": 2}, "mean_difference": -0.00333, "mean_absolute_difference_as_percent_of_the_mean_size": 0.6, "mean_absolute_difference_in_changes_between_members_as_percent_of_their_mean_size": null}, "BEEF-vdW against rev-vdW-DF2": {"on_each_member's_sign": {"agree": 3, "disagree": 0}, "on_each_pair's_order": {"agree": 1, "disagree": 0, "too_close_to_tell": 2}, "mean_difference": 0.05, "mean_absolute_difference_as_percent_of_the_mean_size": 2.8, "mean_absolute_difference_in_changes_between_members_as_percent_of_their_mean_size": null}}}]}